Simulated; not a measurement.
{"material": "Ibam SiSe₂(110) on Cmcm AgCuS(010)", "family": "junctions of semiconductors and insulators", "design": {"substrate": "AgCuS", "film": "SiSe2", "fit": 1}, "method": "One abrupt interface between two stoichiometric slabs in vacuum, at 0 K, with the film strained to the substrate. Each crystal was relaxed beforehand in r²SCAN+rVV10 in VASP. The learned potential PET-MAD ranked its faces and endings, and with D3 chose the arrangement, and but for a ferromagnet set the film's thinning and inner displacements and each slab's far face, which DFT holds as they are. r²SCAN+rVV10 in our DFT code (PAW, 480 eV, dipole correction) relaxed up to 6 Å on each side of the interface, and the same atoms of each slab alone, for up to three pairs of endings. The values are those of the pair with the highest work of separation less what its two cuts cost in the potential. Band edges are those of the unstrained bulk crystals in HSE06, plus any spin–orbit shift from r²SCAN in VASP, lined up by the atoms' potentials in each slab's middle, and followed to the interface along any field there.", "check_against_measurements": {"summary": "The valence offsets were compared with published measurements on 103 pairs, whatever face was measured, and the conduction offsets on 40, many of them derived from measured gaps. They were 0.91 and 0.93 eV off (root mean square). Half of the valence offsets were within 0.38 eV, but 19 missed by over 1 eV, and the worst by 3.9 eV. Sorted afterwards, those with a face that is said to be made neutral by a partly filled plane, or with a warning of a field, did no better than predicting no change, and those with a gap of over 6 eV were about 1.2 eV off. The work and the dipole are unchecked. About a fifth of the library was added after this comparison: most of its magnets, ordered alloys and semimetals, every crystal of over 24 atoms, and those with Pr, Nd or a noble gas.", "properties": {"valence offset": {"bar": "missed, with a mean error in a change of 0.92 eV, against a bar of 0.35 and 1.76 for predicting no change", "least_change_taken_as_resolved": "0.95 eV"}, "conduction offset": {"bar": "missed, with a mean error in a change of 0.70 eV, against a bar of 0.35 and 1.42 for predicting no change", "least_change_taken_as_resolved": "0.95 eV"}}}, "known_limit": "Our DFT code often warns that a k-mesh, which is shifted off Γ, lacks the crystal's symmetry. For 107 bulk crystals with that warning, the HSE06 gaps were within 0.1 eV of VASP's. Its effect on the slabs is untested.", "warnings": ["Nothing tests whether the two crystals would react, or whether this interface could be grown. Other faces, endings or oxygen contents can give very different values."], "caution": "Some of these results are doubtful; see the notes after them.", "substrate": {"formula": "AgCuS", "space_group": "Cmcm", "lattice_lengths_A": [3.934, 6.718, 8.112], "face": "(010)", "cells_in_the_ending": 1, "outer_planes_before_relaxing": "S, Ag₂Cu at 1.3 Å, Cu at 1.6 Å, S at 2.7 Å", "hse06_gap_eV": 1.13, "spin_orbit_coupling_included": true, "bare_ionisation_energy_eV": 5.87, "bare_electron_affinity_eV": 4.74}, "film": {"formula": "SiSe2", "space_group": "Ibam", "lattice_lengths_A": [6.008, 9.642, 5.851], "face": "(110)", "cells_in_the_ending": 1, "outer_planes_before_relaxing": "Se, Se at 1.3 Å, Si₂ at 1.7 Å, Se at 2.2 Å", "hse06_gap_eV": 2.66, "spin_orbit_coupling_included": true, "bare_ionisation_energy_eV": 6.13, "bare_electron_affinity_eV": 3.47}, "fit": "4 cells of SiSe₂(110) on 4 of AgCuS(010), with [001] along [20-1], in 127.7 Å² and 264 atoms; the film is strained by +0.1% and −4.1% in the plane and +0.7% along its normal", "values": {"valence_offset_eV": -1.01, "conduction_offset_eV": 0.51, "work_of_separation_J_per_m2": 0.15, "shortest_distance_across_A": 2.44, "interface_dipole_eV": -0.76, "alignment": "straddling (type I), with the lower conduction edge in AgCuS and the higher valence edge in AgCuS"}, "standard_errors": {}, "definitions": {"valence_offset_eV": "The film's valence edge less the substrate's.", "conduction_offset_eV": "The film's conduction edge less the substrate's.", "work_of_separation_J_per_m2": "The energy to part the interface into two relaxed slabs, with the film still strained.", "shortest_distance_across_A": "The shortest distance between an atom of the substrate and one of the film.", "interface_dipole_eV": "How far joining raises the film's levels against the substrate's, from where a common vacuum level puts them."}, "search": ["the learned potential PET-MAD, with D3's dispersion, relaxed 32 placings, and has a work of separation of 0.20 J/m² for this one", "AgCuS ends, before relaxing and in one cell of its face, in S, Ag₂Cu at 1.3 Å, Cu at 1.6 Å, S at 2.7 Å", "SiSe₂ ends, before relaxing and in one cell of its face, in Se, Se at 1.3 Å, Si₂ at 1.7 Å, Se at 2.2 Å"], "other_endings": [], "bonding": "shortest distance across 2.44 Å (Se–Cu, the film's atom first); contacts within 1.17 times their covalent radii and 0.7 Å of both atoms' shortest: Se–Cu 0.8 per nm² at 2.44 Å", "structure": {"cell_A": [[7.868, 8.112, 0.0], [-7.868, 8.112, 0.0], [0.0, 0.0, 57.6]], "symbols": "S Cu Ag Ag Cu S S Cu Ag Ag Cu S S Cu Ag Ag Cu S S Cu Ag Ag Cu S S Cu Ag Ag Cu S S Cu Ag Ag Cu S S Cu Ag Ag Cu S S Cu Ag Ag Cu S S Cu Ag Ag Cu S S Cu Ag Ag Cu S S Cu Ag Ag Cu S S Cu Ag Ag Cu S S Cu Ag Ag Cu S S Cu Ag Ag Cu S S Cu Ag Ag Cu S S Cu Ag Ag Cu S S Cu Ag Ag Cu S S Cu Ag Ag Cu S S Cu Ag Ag Cu S S Cu Ag Ag Cu S S Cu Ag Ag Cu S S Cu Ag Ag Cu S S Cu Ag Ag Cu S S Cu Ag Ag Cu S S Cu Ag Ag Cu S S Cu Ag Ag Cu S S Cu Ag Ag Cu S S Cu Ag Ag Cu S Se Se Si Si Se Se Se Se Si Si Se Se Se Se Si Si Se Se Se Se Si Si Se Se Se Se Si Si Se Se Se Se Si Si Se Se Se Se Si Si Se Se Se Se Si Si Se Se Se Se Si Si Se Se Se Se Si Si Se Se Se Se Si Si Se Se Se Se Si Si Se Se Se Se Si Si Se Se Se Se Si Si Se Se Se Se Si Si Se Se Se Se Si Si Se Se", "substrate_atoms": 168, "positions_from_the_learned_potential_A": [[3.95, 6.08, 6.95], [-1.95, 14.19, 8.01], [3.95, 4.11, 8.37], [-3.93, 8.04, 8.38], [-1.96, 10.12, 8.9], [0.0, 10.14, 9.66], [-1.96, 14.2, 10.35], [0.01, 14.19, 11.43], [-1.96, 12.19, 11.76], [-1.97, 8.08, 11.77], [-0.0, 10.14, 11.98], [-1.97, 10.14, 13.07], [-0.0, 14.2, 13.71], [5.9, 6.08, 14.8], [3.93, 4.06, 15.07], [-3.93, 8.11, 15.07], [-1.97, 10.14, 15.35], [-3.93, 10.14, 16.43], [5.9, 6.08, 17.07], [3.93, 6.08, 18.16], [-1.97, 12.17, 18.43], [-1.97, 8.11, 18.43], [-3.93, 10.14, 18.71], [-1.97, 10.14, 19.79], [3.93, 6.08, 20.43], [5.9, 6.08, 21.51], [3.93, 4.06, 21.79], [-3.93, 8.11, 21.79], [-1.97, 10.14, 22.07], [-3.93, 10.14, 23.15], [5.9, 6.08, 23.79], [3.92, 6.15, 24.84], [-2.0, 12.17, 25.14], [-1.91, 8.07, 25.21], [-3.95, 10.1, 25.44], [-1.96, 10.15, 26.48], [4.01, 6.18, 27.16], [-1.76, 14.09, 27.54], [3.92, 4.09, 28.36], [-3.83, 8.26, 28.34], [-1.94, 10.15, 28.79], [-3.98, 10.25, 29.73], [0.01, 6.08, 6.95], [1.98, 6.08, 8.01], [0.01, 4.11, 8.37], [0.01, 16.16, 8.38], [-5.89, 10.12, 8.9], [-3.93, 10.14, 9.66], [1.97, 6.08, 10.35], [3.94, 6.08, 11.43], [1.97, 4.08, 11.76], [-5.9, 8.08, 11.77], [-3.93, 10.14, 11.98], [1.97, 2.03, 13.07], [3.93, 6.08, 13.71], [1.97, 6.08, 14.8], [0.0, 4.06, 15.07], [0.0, 0.0, 15.07], [1.97, 2.03, 15.35], [0.0, 2.03, 16.43], [1.97, 6.08, 17.07], [0.0, 6.08, 18.16], [1.97, 4.06, 18.43], [-5.9, 8.11, 18.43], [0.0, 2.03, 18.71], [1.97, 2.03, 19.79], [0.0, 6.08, 20.43], [1.97, 6.08, 21.51], [0.0, 4.06, 21.79], [0.0, 0.0, 21.79], [1.97, 2.03, 22.07], [0.0, 2.03, 23.15], [1.97, 6.08, 23.79], [0.0, 5.97, 24.87], [2.04, 4.02, 25.1], [-6.01, 8.13, 25.09], [-0.02, 2.07, 25.42], [1.94, 2.02, 26.5], [0.01, 5.9, 27.19], [2.0, 6.19, 27.93], [-0.08, 3.99, 28.68], [7.74, 8.07, 28.47], [1.85, 1.99, 28.83], [-0.1, 1.89, 29.9], [0.01, 14.19, 6.95], [-5.89, 6.08, 8.01], [0.01, 12.23, 8.37], [0.01, 8.04, 8.38], [1.97, 10.12, 8.9], [3.94, 10.14, 9.66], [-5.89, 6.08, 10.35], [-3.93, 6.08, 11.43], [1.97, 12.19, 11.76], [1.97, 8.08, 11.77], [3.93, 10.14, 11.98], [1.97, 10.14, 13.07], [-3.93, 6.08, 13.71], [1.97, 14.2, 14.8], [0.0, 12.17, 15.07], [0.0, 8.11, 15.07], [1.97, 10.14, 15.35], [0.0, 10.14, 16.43], [1.97, 14.2, 17.07], [-0.0, 14.2, 18.16], [1.97, 12.17, 18.43], [1.97, 8.11, 18.43], [0.0, 10.14, 18.71], [1.97, 10.14, 19.79], [-0.0, 14.2, 20.43], [-5.9, 6.08, 21.51], [0.0, 12.17, 21.79], [0.0, 8.11, 21.79], [1.97, 10.14, 22.07], [0.0, 10.14, 23.15], [-5.9, 6.08, 23.79], [-0.01, 14.12, 25.0], [2.02, 12.14, 25.08], [1.87, 8.11, 25.1], [-0.01, 10.16, 25.41], [1.97, 10.12, 26.45], [0.37, 14.07, 27.37], [-5.78, 6.4, 28.89], [0.1, 12.08, 28.69], [-0.07, 8.01, 28.41], [1.93, 10.01, 28.72], [0.02, 9.94, 29.83], [-3.92, 6.08, 6.95], [-1.95, 6.08, 8.01], [-3.92, 4.11, 8.37], [3.94, 8.04, 8.38], [5.91, 10.12, 8.9], [0.0, 2.03, 9.66], [-1.96, 6.08, 10.35], [0.01, 6.08, 11.43], [-1.96, 4.08, 11.76], [5.9, 8.08, 11.77], [-0.0, 2.02, 11.98], [5.9, 10.14, 13.07], [-0.0, 6.08, 13.71], [-1.97, 6.08, 14.8], [-3.93, 4.06, 15.07], [3.93, 8.11, 15.07], [5.9, 10.14, 15.35], [3.93, 10.14, 16.43], [-1.97, 6.08, 17.07], [-3.93, 6.08, 18.16], [-1.97, 4.06, 18.43], [5.9, 8.11, 18.43], [3.93, 10.14, 18.71], [-1.97, 2.03, 19.79], [-3.93, 6.08, 20.43], [-1.97, 6.08, 21.51], [-3.93, 4.06, 21.79], [3.93, 8.11, 21.79], [-1.97, 2.03, 22.07], [3.93, 10.14, 23.15], [-1.97, 6.08, 23.79], [-3.93, 6.12, 24.91], [-2.07, 4.05, 25.14], [6.04, 8.07, 25.22], [3.95, 10.08, 25.41], [5.89, 10.14, 26.52], [-4.19, 6.12, 27.24], [-2.08, 6.11, 27.56], [3.81, 12.18, 28.5], [3.95, 8.13, 28.58], [5.81, 10.15, 28.83], [3.83, 10.19, 29.84], [-1.91, 6.02, 50.65], [-2.41, 2.56, 49.33], [-0.7, 6.81, 48.91], [-2.66, 4.77, 48.9], [2.99, 13.09, 48.5], [-1.44, 5.56, 47.16], [-3.98, 8.28, 45.55], [-4.49, 4.83, 44.27], [1.17, 13.11, 43.8], [-4.73, 7.03, 43.8], [-1.04, 5.18, 43.33], [-3.5, 7.81, 42.05], [-4.22, 4.46, 40.42], [-0.79, 5.07, 39.14], [-3.0, 5.24, 38.67], [-1.02, 7.27, 38.67], [-3.24, 7.45, 38.2], [-3.74, 4.0, 36.92], [-0.31, 5.37, 34.76], [-1.9, 8.26, 31.91], [-4.02, 7.98, 32.62], [1.99, 13.87, 33.01], [-2.53, 3.51, 32.35], [-5.7, 7.19, 31.18], [2.02, 10.07, 50.65], [1.52, 6.61, 49.33], [3.23, 10.87, 48.91], [1.28, 8.83, 48.9], [-0.94, 9.03, 48.5], [2.5, 9.62, 47.16], [-0.05, 12.33, 45.55], [-0.55, 8.88, 44.27], [-2.76, 9.06, 43.8], [-0.79, 11.09, 43.8], [2.9, 9.23, 43.33], [0.43, 11.87, 42.05], [-0.28, 8.52, 40.42], [3.15, 9.13, 39.14], [0.94, 9.3, 38.67], [2.91, 11.33, 38.67], [0.7, 11.5, 38.2], [0.2, 8.05, 36.92], [4.38, 9.12, 35.03], [1.73, 11.72, 32.4], [-0.33, 12.25, 33.27], [-2.38, 10.32, 32.84], [1.61, 8.09, 32.71], [-1.96, 12.23, 31.67], [0.06, 16.16, 50.65], [-0.45, 12.7, 49.33], [-6.6, 8.84, 48.91], [-0.69, 14.91, 48.9], [4.96, 7.0, 48.5], [-7.34, 7.59, 47.16], [-2.01, 2.19, 45.55], [5.35, 6.86, 44.27], [3.14, 7.03, 43.8], [5.11, 9.06, 43.8], [-6.94, 7.21, 43.33], [-1.54, 1.73, 42.05], [5.62, 6.49, 40.42], [-6.69, 7.1, 39.14], [6.84, 7.27, 38.67], [0.94, 1.19, 38.67], [-1.27, 1.36, 38.2], [-1.77, 14.14, 36.92], [-4.11, 6.4, 34.24], [0.02, 1.67, 33.91], [5.73, 9.57, 33.25], [3.7, 7.6, 33.5], [0.1, 14.28, 34.17], [5.33, 7.77, 31.92], [-3.88, 12.1, 50.65], [-4.38, 8.64, 49.33], [-2.67, 12.89, 48.91], [-4.62, 10.86, 48.9], [1.02, 2.95, 48.5], [-3.41, 11.65, 47.16], [1.92, 6.25, 45.55], [1.41, 2.8, 44.27], [-0.8, 2.97, 43.8], [1.18, 5.0, 43.8], [-3.0, 11.26, 43.33], [2.4, 5.78, 42.05], [1.69, 2.43, 40.42], [-2.75, 11.15, 39.14], [2.9, 3.21, 38.67], [4.88, 5.25, 38.67], [2.67, 5.42, 38.2], [-5.7, 10.08, 36.92], [-1.12, 10.7, 34.7], [3.4, 5.54, 34.39], [1.4, 5.95, 33.39], [-0.44, 3.77, 33.15], [-4.56, 10.05, 33.36], [1.03, 4.58, 31.61]], "relaxed_positions_A": [[3.95, 6.08, 6.95], [-1.95, 14.19, 8.01], [3.95, 4.11, 8.37], [-3.93, 8.04, 8.38], [-1.96, 10.12, 8.9], [0.0, 10.14, 9.66], [-1.96, 14.2, 10.35], [0.01, 14.19, 11.43], [-1.96, 12.19, 11.76], [-1.97, 8.08, 11.77], [-0.0, 10.14, 11.98], [-1.97, 10.14, 13.07], [0.0, 14.2, 13.71], [5.9, 6.08, 14.8], [3.93, 4.06, 15.07], [-3.93, 8.11, 15.07], [-1.97, 10.14, 15.35], [-3.93, 10.14, 16.43], [5.9, 6.08, 17.07], [3.93, 6.08, 18.16], [-1.97, 12.17, 18.43], [-1.97, 8.11, 18.43], [-3.93, 10.14, 18.71], [-1.97, 10.14, 19.79], [3.93, 6.08, 20.43], [5.9, 6.08, 21.51], [3.93, 4.06, 21.79], [-3.93, 8.11, 21.79], [-1.97, 10.14, 22.07], [-3.93, 10.14, 23.15], [5.9, 6.08, 23.79], [3.92, 6.13, 24.84], [-1.97, 12.16, 25.11], [-1.94, 8.09, 25.19], [-3.95, 10.11, 25.44], [-1.97, 10.16, 26.48], [4.04, 6.18, 27.14], [-1.74, 14.1, 27.56], [3.89, 4.09, 28.33], [-3.84, 8.27, 28.34], [-1.96, 10.18, 28.77], [-3.98, 10.27, 29.73], [0.01, 6.08, 6.95], [1.98, 6.08, 8.01], [0.01, 4.11, 8.37], [0.01, 16.16, 8.38], [-5.89, 10.12, 8.9], [-3.93, 10.14, 9.66], [1.97, 6.08, 10.35], [3.94, 6.08, 11.43], [1.97, 4.08, 11.76], [-5.9, 8.08, 11.77], [-3.93, 10.14, 11.98], [1.97, 2.03, 13.07], [3.93, 6.08, 13.71], [1.97, 6.08, 14.8], [0.0, 4.06, 15.07], [0.0, 0.0, 15.07], [1.97, 2.03, 15.35], [0.0, 2.03, 16.43], [1.97, 6.08, 17.07], [0.0, 6.08, 18.16], [1.97, 4.06, 18.43], [-5.9, 8.11, 18.43], [0.0, 2.03, 18.71], [1.97, 2.03, 19.79], [0.0, 6.08, 20.43], [1.97, 6.08, 21.51], [0.0, 4.06, 21.79], [0.0, 0.0, 21.79], [1.97, 2.03, 22.07], [0.0, 2.03, 23.15], [1.97, 6.08, 23.79], [-0.0, 6.01, 24.87], [2.01, 4.01, 25.08], [-5.98, 8.15, 25.07], [-0.03, 2.05, 25.43], [1.94, 2.02, 26.5], [0.03, 5.9, 27.17], [2.03, 6.18, 27.9], [-0.08, 3.96, 28.61], [7.75, 8.08, 28.46], [1.86, 1.99, 28.83], [-0.09, 1.89, 29.9], [0.01, 14.19, 6.95], [-5.89, 6.08, 8.01], [0.01, 12.23, 8.37], [0.01, 8.04, 8.38], [1.97, 10.12, 8.9], [3.94, 10.14, 9.66], [-5.89, 6.08, 10.35], [-3.93, 6.08, 11.43], [1.97, 12.19, 11.76], [1.97, 8.08, 11.77], [3.93, 10.14, 11.98], [1.97, 10.14, 13.07], [-3.93, 6.08, 13.71], [1.97, 14.2, 14.8], [0.0, 12.17, 15.07], [0.0, 8.11, 15.07], [1.97, 10.14, 15.35], [0.0, 10.14, 16.43], [1.97, 14.2, 17.07], [0.0, 14.2, 18.16], [1.97, 12.17, 18.43], [1.97, 8.11, 18.43], [0.0, 10.14, 18.71], [1.97, 10.14, 19.79], [0.0, 14.2, 20.43], [-5.9, 6.08, 21.51], [0.0, 12.17, 21.79], [0.0, 8.11, 21.79], [1.97, 10.14, 22.07], [0.0, 10.14, 23.15], [-5.9, 6.08, 23.79], [-0.0, 14.14, 25.01], [2.0, 12.13, 25.07], [1.9, 8.14, 25.08], [-0.01, 10.15, 25.42], [1.96, 10.13, 26.47], [0.37, 14.09, 27.34], [-5.76, 6.38, 28.86], [0.08, 12.08, 28.65], [-0.04, 8.02, 28.38], [1.93, 10.04, 28.75], [-0.01, 9.95, 29.81], [-3.92, 6.08, 6.95], [-1.95, 6.08, 8.01], [-3.92, 4.11, 8.37], [3.94, 8.04, 8.38], [5.91, 10.12, 8.9], [0.0, 2.03, 9.66], [-1.96, 6.08, 10.35], [0.01, 6.08, 11.43], [-1.96, 4.08, 11.76], [5.9, 8.08, 11.77], [-0.0, 2.02, 11.98], [5.9, 10.14, 13.07], [0.0, 6.08, 13.71], [-1.97, 6.08, 14.8], [-3.93, 4.06, 15.07], [3.93, 8.11, 15.07], [5.9, 10.14, 15.35], [3.93, 10.14, 16.43], [-1.97, 6.08, 17.07], [-3.93, 6.08, 18.16], [-1.97, 4.06, 18.43], [5.9, 8.11, 18.43], [3.93, 10.14, 18.71], [-1.97, 2.03, 19.79], [-3.93, 6.08, 20.43], [-1.97, 6.08, 21.51], [-3.93, 4.06, 21.79], [3.93, 8.11, 21.79], [-1.97, 2.03, 22.07], [3.93, 10.14, 23.15], [-1.97, 6.08, 23.79], [-3.94, 6.11, 24.92], [-2.05, 4.03, 25.12], [6.01, 8.1, 25.19], [3.94, 10.1, 25.42], [5.88, 10.15, 26.52], [-4.14, 6.12, 27.24], [-2.05, 6.11, 27.6], [3.83, 12.18, 28.5], [3.93, 8.15, 28.53], [5.83, 10.14, 28.83], [3.84, 10.19, 29.84], [-1.87, 6.03, 50.67], [-2.37, 2.57, 49.35], [-0.66, 6.82, 48.93], [-2.62, 4.78, 48.92], [3.03, 13.1, 48.52], [-1.4, 5.58, 47.18], [-3.94, 8.29, 45.57], [-4.45, 4.84, 44.29], [1.21, 13.12, 43.82], [-4.69, 7.04, 43.82], [-1.0, 5.19, 43.35], [-3.46, 7.82, 42.07], [-4.18, 4.47, 40.44], [-0.75, 5.08, 39.16], [-2.96, 5.25, 38.69], [-0.99, 7.28, 38.69], [-3.2, 7.46, 38.22], [-3.7, 4.01, 36.94], [-0.29, 5.35, 34.8], [-1.91, 8.26, 31.89], [-4.03, 7.98, 32.61], [1.98, 13.87, 33.0], [-2.53, 3.52, 32.36], [-5.71, 7.19, 31.17], [2.06, 10.08, 50.67], [1.56, 6.63, 49.35], [3.27, 10.88, 48.93], [1.32, 8.84, 48.92], [-0.91, 9.04, 48.52], [2.53, 9.63, 47.18], [-0.01, 12.34, 45.57], [-0.51, 8.9, 44.29], [-2.72, 9.07, 43.82], [-0.75, 11.1, 43.82], [2.94, 9.25, 43.35], [0.47, 11.88, 42.07], [-0.24, 8.53, 40.44], [3.19, 9.14, 39.16], [0.98, 9.31, 38.69], [2.95, 11.34, 38.69], [0.74, 11.51, 38.22], [0.24, 8.06, 36.94], [4.36, 9.13, 35.04], [1.73, 11.72, 32.39], [-0.33, 12.25, 33.27], [-2.38, 10.31, 32.83], [1.61, 8.07, 32.72], [-1.97, 12.23, 31.68], [0.09, 16.17, 50.67], [-0.41, 12.71, 49.35], [-6.56, 8.85, 48.93], [-0.65, 14.93, 48.92], [5.0, 7.01, 48.52], [-7.3, 7.6, 47.18], [-1.98, 2.2, 45.57], [5.39, 6.87, 44.29], [3.18, 7.04, 43.82], [5.15, 9.07, 43.82], [-6.9, 7.22, 43.35], [-1.5, 1.74, 42.07], [5.66, 6.5, 40.44], [-6.65, 7.11, 39.16], [6.88, 7.28, 38.69], [0.98, 1.2, 38.69], [-1.23, 1.37, 38.22], [-1.73, 14.15, 36.94], [-4.12, 6.4, 34.24], [0.01, 1.66, 33.94], [5.73, 9.57, 33.26], [3.7, 7.6, 33.52], [0.09, 14.28, 34.17], [5.32, 7.78, 31.93], [-3.84, 12.11, 50.67], [-4.34, 8.65, 49.35], [-2.63, 12.91, 48.93], [-4.58, 10.87, 48.92], [1.06, 2.96, 48.52], [-3.37, 11.66, 47.18], [1.96, 6.26, 45.57], [1.45, 2.81, 44.29], [-0.76, 2.98, 43.82], [1.21, 5.02, 43.82], [-2.96, 11.27, 43.35], [2.44, 5.79, 42.07], [1.72, 2.44, 40.44], [-2.71, 11.16, 39.16], [2.94, 3.22, 38.69], [4.91, 5.26, 38.69], [2.7, 5.43, 38.22], [-5.67, 10.09, 36.94], [-1.1, 10.68, 34.7], [3.42, 5.54, 34.42], [1.41, 5.93, 33.41], [-0.44, 3.76, 33.17], [-4.57, 10.05, 33.36], [1.04, 4.56, 31.63]], "largest_force_eV_per_A": 0.027}, "notes_on_the_results": {"warnings": ["The interface has rearranged, moving an atom of Se in SiSe₂ by 2.5 Å. The work includes that, and another search could end elsewhere."]}, "run_times": ["structure search with the learned potential PET-MAD and D3 (264 atoms): 680 s on 16 vCPUs (AMD EPYC).", "r²SCAN+rVV10 potentials and edges of a bulk crystal in our DFT code, 2 runs (6 atoms): 6 to 9 s each on 16 vCPUs (AMD EPYC).", "HSE06 band edges of a bulk crystal in our DFT code, 2 runs (6 atoms): 11 to 13 s each on 16 vCPUs (AMD EPYC).", "r²SCAN+rVV10 relaxation of a slab in our DFT code, 3 runs (96 to 264 atoms): 107 to 1,371 s each on 16 vCPUs (AMD EPYC, Intel Xeon).", "r²SCAN+rVV10 single point of a slab in our DFT code, 3 runs (96 to 264 atoms): 69 to 619 s each on 16 vCPUs (AMD EPYC)."]}